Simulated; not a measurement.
{"series": "Pairs of N on a site of As with a defect on a site of Ga in zinc-blende GaAs, at the charge +1", "what_changes": "the partner", "about": "These values are gathered from the members' own records, and the series may have further members that aren't given here. A pair of members is compared in the methods that have both. The methods disagree on it if two put it in opposite orders, each by more than any stated margin, and it's otherwise too close to tell if one is within that margin. Signs are counted likewise. A percentage is null where the mean size is within the margin. Agreement between methods doesn't show that they're right.", "quantities": [{"quantity": "the relaxation volume with the Fermi level tied to the conduction band's edge, in Å³", "methods_and_checks": ["Plane-wave PAW DFT, from supercells' stresses, with each method on its own lattice. Against measurements, and as a share of their mean size, HSE06 missed the volumes of 12 dopants in Si, Ge, GaAs and diamond by 20% on average, the pressure shifts of 16 levels in Si, Ge, GaAs and InP by 19%, and the traceless dipoles of 6 defects in Si and diamond by 26%, with every clear sign right. Most of those levels' shifts are largely the band's own. No other host was checked, and so no oxide or nitride."], "members": [{"member": "Si on a site of Ga", "note": "In the search this pair lay above its separated parts at every Fermi level, so it isn't bound, and would last only while they can't move.", "HSE06": -14.2, "DD-r²SCAN": -13.1, "r²SCAN": -13.2}, {"member": "Sn on a site of Ga", "note": "In the search this pair lay above its separated parts at every Fermi level, so it isn't bound, and would last only while they can't move.", "HSE06": 0.8, "DD-r²SCAN": 1.7, "r²SCAN": 1.6}], "agreement": {"margin": 0.7, "all methods": {"on_each_member's_sign": {"agree": 2, "disagree": 0}, "on_each_pair's_order": {"agree": 1, "disagree": 0}}, "DD-r²SCAN against HSE06": {"on_each_member's_sign": {"agree": 2, "disagree": 0}, "on_each_pair's_order": {"agree": 1, "disagree": 0}, "mean_difference": 1.0, "mean_absolute_difference_as_percent_of_the_mean_size": 13.3, "mean_absolute_difference_in_changes_between_members_as_percent_of_their_mean_size": 1.3}, "r²SCAN against HSE06": {"on_each_member's_sign": {"agree": 2, "disagree": 0}, "on_each_pair's_order": {"agree": 1, "disagree": 0}, "mean_difference": 0.9, "mean_absolute_difference_as_percent_of_the_mean_size": 12.0, "mean_absolute_difference_in_changes_between_members_as_percent_of_their_mean_size": 1.3}}}]}